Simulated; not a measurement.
{"reaction": "IrH3F3 + AlH3 → IrH4F2 + AlH2F", "what": "Exchange of ligands in the gas: F on Ir changes places with H on the Al of AlH3.", "about": "One reaction of two uncharged molecules in the gas. The first is a precursor for atomic layer or chemical vapour deposition, a fragment of one or the product of its earlier exchanges, and the other a co-reactant, etchant, by-product or radical that it may meet. Such reactions run where doses overlap, and are only analogues of those on a surface. The reaction was listed by rule, so the same pair may react faster in another way, and its molecules may never have been made. Each is taken as a monomer, though some, such as BH3 and many of Al's, dimerise. Formulas show which atoms are joined, and no multiple bonds.", "method": {"program": "PySCF 2.15.1, in Gaussian basis sets with density fitting. Elements beyond Kr have scalar-relativistic core potentials, and lighter ones no relativity.", "search": "The learned potential OrbMol-v2 searched each molecule's shapes, conformers and spins. It sought the path from random guesses with the bonds half made, and by drawing the free molecules together, and followed each saddle down on both sides. Isomers of one complex are taken to interconvert freely.", "structures": "The lowest few forms of each molecule and the lowest path's saddles were relaxed in ωB97X-D3(BJ), in def2-TZVP with def2-SVP on C and H. So were that path's intermediates, and the reactants' complex and the deepest one where the potential binds them by over 34 kJ/mol, in one whole spin. That functional also gave the harmonic vibrations (by finite differences), the dipoles, the Mayer bond orders and the Hirshfeld charges, whose free atoms are spherical, spin-restricted Hartree–Fock ones.", "energies": "Single points on those structures in def2-TZVPD, with no counterpoise correction. ωB97M-V is the main method, and each molecule has the spin that is lowest in it. Open shells are unrestricted, and so is a singlet saddle, pair's complex or molecule with a partly filled d shell, where ωB97X-D3(BJ) finds that lower. Those states were tested for stability only in that functional, from which the others start. The d⁰ molecules of Cr, Ru and Os were tested too, unless a doubt says otherwise, but are taken as open shells only where all four functionals prefer that by 8 kJ/mol or more, since exact exchange favours it. Other singlet molecules are restricted and untested. r²SCAN has no exact exchange, and usually puts barriers too low. Spin–orbit coupling is left out, but for the levels of free O, OH and halogen atoms, which are from separate first-order PBE0 runs in our DFT code.", "CCSD(T)": "On restricted Hartree–Fock orbitals with a frozen core, in def2-TZVPP, plus MP2's change on going to def2-QZVPP. It isn't extrapolated to a complete basis. Transition metals' outer s and p shells, and the d shells of Ga to Br and In to I, are correlated in these valence bases with no counterpoise correction, which overbinds their saddles and complexes (by up to 26 kJ/mol, or 39%, in a few tests in MP2).", "thermal_terms": "Ideal gases at 1 bar, of rigid rotors with unscaled harmonic vibrations, each in one conformer. The entropy of modes under about 100 cm⁻¹ is damped by Grimme's formula. All the methods share these terms.", "rates": "Transition-state theory from the free reactants over each saddle, with Eckart's tunnelling. That is in series with their meeting, as hard spheres 5 Å across, and with the products' parting, by detailed balance with such a meeting (or for a single product, with its falling apart at kT/h). They're forward rates, in the limit of high pressure, with any complex in a steady state. An error of 10 kJ/mol changes one eightfold at 300 °C. The shared entropies' error can be tenfold too, and isn't in the spread."}, "known_errors": ["Against measurements on small molecules, ωB97M-V missed three of our five marks. Its reaction enthalpies are off by 7 kJ/mol on average (8%) in 27 cases with no transition metal, which passed, and by 20 (24%) in 14 with one, which missed. Its 16 rates of abstraction are off threefold on average, which passed. Its 12 other rates are off twentyfold, and their changes between like cases by 106%, which missed. The worst are its only two of transition metals: Ti(NMe2)4 with NH3 is ten million times too slow, for no known reason, and Fe(CO)4 with H2, which changes spin, 20,000 times too fast. Its 20 activation energies are off by 7 kJ/mol (42%), which missed. In that order CCSD(T), which lacks that Ti case, is off by 6%, 16%, elevenfold, eightfold and 21%. Four more cases have no calculated rate. Nearly all the rates are of silanes and germanes, and none is of Mo, W, Ru, Rh or Ir, nor of an exchange between centres, a silylation, an addition to an oxo or a transfer of O.", "In 47 random cases with a rate, most of them small, a separate search from other random starts gave one over ten times higher in 1 (2%), by 300,000 times, and over ten times lower in 2.", "DFT refines only the potential's lowest saddle for a stage, unless that fails. "], "caution": "Some of these results are doubtful; see the notes after them.", "molecules": {"IrH3F3": {"spin": "quartet", "reacting_bonds": ["Ir–F 1.91 Å, order 0.81"], "charges_e": ["Ir +0.54"], "dipole_D": 2.81, "symmetry_number": 3}, "AlH3": {"spin": "singlet", "reacting_bonds": ["Al–H 1.59 Å, order 0.95"], "charges_e": ["Al +0.49"], "dipole_D": 0.0, "symmetry_number": 6}, "IrH4F2": {"spin": "quartet", "reacting_bonds": ["Ir–H 1.64 Å, order 0.79"], "charges_e": ["Ir +0.41"], "dipole_D": 2.17, "symmetry_number": 2}, "AlH2F": {"spin": "singlet", "reacting_bonds": ["Al–F 1.66 Å, order 1.08"], "charges_e": ["Al +0.61"], "dipole_D": 1.37, "symmetry_number": 2}}, "reaction_enthalpy_at_298_K_kJ_mol": {"ωB97M-V": -201.3, "PW6B95-D3(BJ)": -193.6, "PBE0-D3(BJ)": -192.6, "r²SCAN-D4": -180.4, "CCSD(T)": -207.9, "range": "27.5 kJ/mol, 14% of their mean size", "signs": "agree"}, "of_which_zero_point_kJ_mol": -0.2, "reaction_entropy_at_298_K_J_mol_K": 21.5, "ωB97M-V_reaction_free_energy_at_1_bar_kJ_mol": {"100 °C": -209.3, "200 °C": -211.5, "300 °C": -213.6, "400 °C": -215.8}, "paths": [{"whole_spin": "quartet", "tries": 240, "path": "The lowest found. A lower one may exist.", "stages": [{"saddle_between": "the reactants' complex and the products' complex, by descents in DFT", "imaginary_mode_cm-1": "194i", "enthalpy_over_the_free_reactants_at_298_K_kJ_mol": {"ωB97M-V": -264.0, "PW6B95-D3(BJ)": -265.2, "PBE0-D3(BJ)": -254.8, "r²SCAN-D4": -247.4, "CCSD(T)": -263.5, "range": "17.8 kJ/mol, 7% of their mean size", "signs": "agree"}, "of_which_zero_point_kJ_mol": 0.0, "entropy_at_298_K_J_mol_K": -144.1, "parting": ["Ir–F 2.23 Å, order 0.17", "Al–H 1.61 Å, order 0.86"], "forming": ["Ir–H 2.80 Å, order 0.09", "Al–F 1.76 Å, order 0.76"], "other_bonds_between_the_two": ["F–Al 1.81 Å, order 0.67"], "charge_on_the_first_reactants_atoms_e": -0.14, "spin_on_them": 1.92, "structure_Å": "Ir 0.00 0.00 0.00; F 0.75 0.69 -1.61; F -1.96 0.92 -0.13; F -1.39 -1.25 -1.23; H 0.90 1.00 0.76; H -0.07 0.00 1.58; H 1.08 -1.01 0.48; Al -2.71 -0.73 -0.18; H -4.28 -0.31 -0.57; H -3.94 -1.83 -0.78; H -2.18 -1.22 1.26"}], "lowest_complexes_found": [{"what": "the products' complex", "enthalpy_over_the_free_reactants_at_298_K_kJ_mol": {"ωB97M-V": -457.1, "PW6B95-D3(BJ)": -446.3, "PBE0-D3(BJ)": -441.2, "r²SCAN-D4": -422.2, "range": "34.9 kJ/mol, 8% of their mean size", "signs": "agree"}, "entropy_at_298_K_J_mol_K": -118.9, "parting": ["Ir–F 3.90 Å, order 0.00", "Al–H 3.61 Å, order 0.00"], "forming": ["Ir–H 1.63 Å, order 0.81", "Al–F 1.66 Å, order 1.09"], "other_bonds_between_the_two": ["F–Al 1.80 Å, order 0.68", "F–Al 1.79 Å, order 0.69"], "charge_on_the_first_reactants_atoms_e": -0.37, "spin_on_them": 1.83}, {"what": "the reactants' complex", "enthalpy_over_the_free_reactants_at_298_K_kJ_mol": {"ωB97M-V": -282.4, "PW6B95-D3(BJ)": -275.9, "PBE0-D3(BJ)": -269.0, "r²SCAN-D4": -259.0, "range": "23.4 kJ/mol, 9% of their mean size", "signs": "agree"}, "entropy_at_298_K_J_mol_K": -123.2, "parting": ["Ir–F 2.15 Å, order 0.26", "Al–H 1.57 Å, order 0.96"], "forming": ["Ir–H 3.99 Å, order 0.00", "Al–F 1.80 Å, order 0.66"], "other_bonds_between_the_two": ["F–Al 1.82 Å, order 0.62"], "charge_on_the_first_reactants_atoms_e": -0.09, "spin_on_them": 2.03}]}], "rates": {"°C": [100, 200, 300, 400], "log10_rate_constant_cm3_per_molecule_and_s": {"ωB97M-V": [-9.4, -9.3, -9.3, -9.2], "PW6B95-D3(BJ)": [-9.4, -9.3, -9.3, -9.2], "PBE0-D3(BJ)": [-9.4, -9.3, -9.3, -9.2], "r²SCAN-D4": [-9.4, -9.3, -9.3, -9.2], "CCSD(T)": [-9.4, -9.3, -9.3, -9.2], "range": [0.0, 0.0, 0.0, 0.0]}, "ωB97M-V_log10_chance_per_collision": [0.0, 0.0, 0.0, 0.0], "ωB97M-V_limited_at_300_°C_by": "the reactants' meeting, so this is only a ceiling, and the need to line up can make the real rate far lower", "ωB97M-V_tunnelling_factor_at_the_highest_saddle": [1.0, 1.0, 1.0, 1.0]}, "doubts": ["An open 5d shell has strong spin–orbit coupling, which is left out, and can move these energies by tens of kJ/mol.", "Some of these results are doubtful; see the notes after them."], "notes_on_the_results": {"caution": ["No doublet minimum was found for IrH3F3. In ωB97X-D3(BJ) every such start rearranged, the best to a form at least 206 kJ/mol lower, in which a new H–H bond has formed. So the values below are for a high-lying quartet, and not for what would really be there. No doublet minimum was found for IrH4F2. In ωB97X-D3(BJ) every such start rearranged, the best to a form at least 242 kJ/mol lower, in which a new H–H bond has formed. So the values below are for a high-lying quartet, and not for what the pair would really form."], "doubts": ["In ωB97X-D3(BJ) IrH3F3 has a doublet form at least 206 kJ/mol lower, in which a new H–H bond has formed, so it may not last.", "In ωB97X-D3(BJ) IrH4F2 has a doublet form at least 242 kJ/mol lower, in which a new H–H bond has formed, so it may not last.", "Its highest saddle lies below the free reactants in electronic energy, where transition-state theory overstates the rate. No barrier was sought on the way into the complex before it.", "At 100 °C and 1 bar a complex's free energy in ωB97M-V is 203 kJ/mol under both the free reactants' and the products'. So once collisions have cooled it the pair can be held there, and the products may come far more slowly than this rate, which counts only free reactants."]}, "run_times": ["search over shapes, conformers and spins, with the learned potential OrbMol-v2, 4 runs (4 to 7 atoms): 10 to 43 s each on 4 vCPUs (AMD EPYC, Intel Xeon).", "ωB97X-D3(BJ) relaxations and vibrations, and single points in four functionals, in PySCF, 2 runs (7 atoms): 1,052 to 1,495 s each on 16 vCPUs (AMD EPYC).", "ωB97X-D3(BJ) relaxations and vibrations, and single points in four functionals, in PySCF, 2 runs (4 atoms): 15 to 22 s each on 4 vCPUs (AMD EPYC).", "search for a reaction's path, with the learned potential OrbMol-v2, 2 runs (11 atoms): 236 to 276 s each on 16 vCPUs (AMD EPYC, Intel Xeon).", "ωB97X-D3(BJ) saddle search and vibrations, and single points in four functionals, in PySCF (11 atoms): 2,095 s on 8 vCPUs (AMD EPYC).", "ωB97X-D3(BJ) relaxation of a complex, its vibrations, and single points in four functionals, in PySCF, 2 runs (11 atoms): 562 to 1,230 s each on 8 vCPUs (AMD EPYC).", "CCSD(T) in a triple-zeta basis, and MP2 in that and a quadruple-zeta one, in PySCF (11 atoms): 6,758 s on 16 vCPUs (Intel Xeon).", "CCSD(T) in a triple-zeta basis, and MP2 in that and a quadruple-zeta one, in PySCF, 2 runs (7 atoms): 1,055 to 2,019 s each on 8 vCPUs (Intel Xeon).", "CCSD(T) in a triple-zeta basis, and MP2 in that and a quadruple-zeta one, in PySCF, 2 runs (4 atoms): 7 to 49 s each on 4 vCPUs (AMD EPYC)."]}